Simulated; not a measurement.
{"series": "Adsorption of the monoaminosilanes on hydroxylated β-Ga₂O₃(010), with 5.8 terminal OH and 5.8 bridging OH per nm²", "what_changes": "the amino group", "about": "These values are gathered from the members' own records, and the series may have further members that aren't given here. A pair of members is compared in the methods that have both. The methods disagree on it if two put it in opposite orders, each by more than any stated margin, and it's otherwise too close to tell if one is within that margin. Signs are counted likewise. A percentage is null where the mean size is within the margin. Agreement between methods doesn't show that they're right.", "quantities": [{"quantity": "adsorption energy, in eV", "methods_and_checks": ["Plane-wave PAW DFT, with one adsorbate in a periodic slab's cell. A learned potential proposed the poses, r²SCAN+rVV10 relaxed the best, and the other functionals took its lowest structure, which they relaxed again on metals and left as it was elsewhere, so another form may be lower in them. Each value is for the lowest structure found in which the adsorbate stays whole, counted from the clean slab and the free adsorbate, and is negative for binding. A member that reacted in every start, or in effect in its lowest structure, is missing. Reactions weren't searched for and no barrier was calculated, so a member with no remark on a lower product may be only metastable too. Members can also differ in their cell, as each one's coverage shows, and unlike surfaces in their slab's thickness and in how fully they're ended."], "members": [{"member": "SiH3(NMe2)", "note": "0.7 per nm²; hydrogen-bonded; counted from a metastable form of the clean slab; its class is unchecked against measurements", "r²SCAN+rVV10": -0.76, "rev-vdW-DF2": -0.66, "RPBE-D3": -0.67, "HSE06-D3": -0.77, "ωB97M-V": -0.75}, {"member": "SiH3(NiPr2)", "note": "0.7 per nm²; hydrogen-bonded; counted from a metastable form of the clean slab; its class is unchecked against measurements", "r²SCAN+rVV10": -0.9, "rev-vdW-DF2": -0.76, "RPBE-D3": -0.78, "HSE06-D3": -0.9, "ωB97M-V": -0.91}, {"member": "SiH3(NSi2H6)", "note": "0.7 per nm²; no bond to the surface; counted from a metastable form of the clean slab; its class is unchecked against measurements", "r²SCAN+rVV10": -0.78, "rev-vdW-DF2": -0.62, "RPBE-D3": -0.63, "HSE06-D3": -0.86, "ωB97M-V": -0.83}], "agreement": {"margin": 0.05, "all methods": {"on_each_member's_sign": {"agree": 3, "disagree": 0}, "on_each_pair's_order": {"agree": 1, "disagree": 0, "too_close_to_tell": 2}}, "rev-vdW-DF2 against r²SCAN+rVV10": {"on_each_member's_sign": {"agree": 3, "disagree": 0}, "on_each_pair's_order": {"agree": 2, "disagree": 0, "too_close_to_tell": 1}, "mean_difference": 0.133, "mean_absolute_difference_as_percent_of_the_mean_size": 16.4, "mean_absolute_difference_in_changes_between_members_as_percent_of_their_mean_size": 42.9}, "RPBE-D3 against r²SCAN+rVV10": {"on_each_member's_sign": {"agree": 3, "disagree": 0}, "on_each_pair's_order": {"agree": 2, "disagree": 0, "too_close_to_tell": 1}, "mean_difference": 0.12, "mean_absolute_difference_as_percent_of_the_mean_size": 14.8, "mean_absolute_difference_in_changes_between_members_as_percent_of_their_mean_size": 42.9}, "HSE06-D3 against r²SCAN+rVV10": {"on_each_member's_sign": {"agree": 3, "disagree": 0}, "on_each_pair's_order": {"agree": 1, "disagree": 0, "too_close_to_tell": 2}, "mean_difference": -0.03, "mean_absolute_difference_as_percent_of_the_mean_size": 3.7, "mean_absolute_difference_in_changes_between_members_as_percent_of_their_mean_size": 57.1}, "ωB97M-V against r²SCAN+rVV10": {"on_each_member's_sign": {"agree": 3, "disagree": 0}, "on_each_pair's_order": {"agree": 2, "disagree": 0, "too_close_to_tell": 1}, "mean_difference": -0.0167, "mean_absolute_difference_as_percent_of_the_mean_size": 2.9, "mean_absolute_difference_in_changes_between_members_as_percent_of_their_mean_size": 42.9}}}]}